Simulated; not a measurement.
{"series": "Thermal ALD on tetragonal MoSi₂(110) from MoO2Br2", "what_changes": "the co-reactant", "about": "These values are gathered from the members' own records, and the series may have further members that aren't given here. A pair of members is compared in the methods that have both. The methods disagree on it if two put it in opposite orders, each by more than any stated margin, and it's otherwise too close to tell if one is within that margin. Signs are counted likewise. A percentage is null where the mean size is within the margin. Agreement between methods doesn't show that they're right.", "quantities": [{"quantity": "the lowest temperature at which the film grows, limited or not, in K", "methods_and_checks": ["Our own mean-field simulations of thermal ALD on one face of the film, every 25 °C from 50 to 650 °C, with rate constants from plane-wave DFT: rev-vdW-DF2's structures and vibrations, and each functional's single points. Doses are 10 Pa of the precursor for 2 s and 100 Pa of each co-reactant for 10 s. optB88-vdW is close kin to rev-vdW-DF2, and RPBE has no dispersion, which can give a molecule a false barrier to landing. The model has only the film's own surface and buries free carbon only where a quantity says so, so it can miss the decomposition that ends a real window. It assumes that by-products never return, so that an uphill cycle can run, that a dose of Si or B limits itself, and that just one layer of a compound film can react in a cycle, and mixes freely. It also assumes that H and a co-reactant's own species don't crowd the precursor's, though in DFT's layers they do. Many windows rest on that, so a note gives rev-vdW-DF2's value with shared crowding where it differs. Each cycle has its own list of steps, whose choice can change a carbon-bearing precursor's growth hundreds of times, and decide whether there is any. A full layer can jam, since a step's products need their whole size in it, which can give a false lack of growth. Growth can be very sensitive to those sizes: making one residue 7% smaller cut one cycle's a hundredfold, and giving fragments that differ only in H their own sizes, in place of one, moved some onsets by over 200 K, in several functionals alike. Growth counts as the film's where it's near its composition, the precursor doesn't go on depositing with its residues, and no one foreign solid stays favoured, with over one atom a nm² of its foreign elements on the face, through all the doses (in unlimited growth, the precursor's) of the last cycle, or of most of the last ones where they swing. One usually is after some dose, so a real film may be impure. Growth doesn't count as self-limited where a longer dose of the precursor, or of a co-reactant with Al or Zn, was found to raise the deposit steeply, to several layers. All four functionals put every checked deposition from a halide, a carbonyl or RuO4 too far uphill, by about half of its enthalpy's mean size, so a lack of growth, or etching, may be false even where they agree. This model missed our pass mark against published processes (70% of each outcome right, and temperatures within 50 K, better than guessing their median and 75% in order). So did an earlier version, whose cases guided its changes. It ran at its own doses, on flat faces, and is fitted to no case, but wasn't built blind to any. Growth counted, self-limited or not, at any temperature that the paper tried, unless one foreign solid stayed favoured. The figures are rev-vdW-DF2's. Its new cases are too few for a pass. Of 6 processes that grew the metal, it grew it in 3, but all of those are just old cases with one more dose. In 6 that grew an oxide or a nitride, it grew no metal, but nothing else either. For 7 precursors, its temperatures of decomposition were a mean 219 K from the published ones (42% of the absolute temperature; +162 K with its sign), or 120 K (23%; +40 K) if their carbon can become graphite, against 85 K for guessing their median. Many of the published ones are only upper bounds, and one is disputed. On the old cases, which are no test of the changes, it grew the metal in 19 of the 24 that did (RPBE in 4, and rev-vdW-DF2 in 2 if every adsorbate crowds every other), and wrongly in 3 of the 11 that didn't. It was off by 78 K (16%; +58 K) in 18 lowest reported temperatures of growth, against 47 K for guessing, and by 267 K (50%; +255 K) in 8 of decomposition, or 126 K (24%; +37 K) with graphite, against 86 K. Temperatures outside 50 to 650 °C count as those ends, and without graphite 9 of the 15 precursors didn't decompose below 650 °C. Most of the processes that grew the metal burn the ligands of Ru, Rh or Ir, and none confirms the model's growth from a chloride, or of a silicide or an aluminide. The model also missed our pass mark on published processes for Co, Cu, Ni, Pt, W and four nitrides, with no silicide or aluminide among them. They were listed beforehand, but the model was then changed after runs on closely related cycles, and a few weren't calculated. In rev-vdW-DF2 it grew the metal in 13 of 15 that did (7 if every adsorbate crowds every other, and 4 in RPBE), though two of those were only a Cu precursor's own decomposition. The count stayed at 13 until more of nitrogen's steps were added, which made it 14, but that came after these results had been seen, so the gain is no test. It grew the metal in just 2 of 12 more that had been set aside as poorer tests. It grew a conducting nitride in 2 of 10 that did, and only from 450 °C. Of 28 that gave an oxide, another nitride or nothing, it wrongly grew the conductor in 11 (4 with that crowding), and nothing in 14. With O₂ or O₃ as the only co-reactant, all 12 processes of Co, Cu, Ni and W really gave oxides, but it gave the metal in 7. It was off by a mean 122 K (23% of the absolute temperature; +89 K with its sign) in 11 lowest reported temperatures of growth, most of all on the nitrides, against 79 K for guessing their median. In 11 temperatures of decomposition, many only bounds and none on Cu or Ni, it was off by 264 K (51%; +264 K), or 135 K (26%; +84 K) with graphite, against 66 K. Those figures count as 650 °C the 2 that didn't grow below that, and the 7 that didn't decompose (1 with graphite)."], "members": [{"member": "Si2Cl6 and then H2", "note": "None up to 923 K in r²SCAN+rVV10 and RPBE. The cycles already deposit from 523 K in rev-vdW-DF2 (solid SiO2), 648 K in r²SCAN+rVV10 (solid SiO2), 548 K in optB88-vdW (solid SiO2) and 523 K in RPBE (solid SiO2), and only the favouring of that solid keeps this from counting. How much of it would form wasn't calculated. MoO2Br or MoOBr2 or MoOBr3 or SiO leaves as fast as its vapour pressure in the model allows at 550 to 650 °C in rev-vdW-DF2; 375 and 500 to 550 °C in r²SCAN+rVV10; 75 and 500 to 650 °C in optB88-vdW; 425 to 525 °C in RPBE. That rate is an upper bound, and the pressure can be several powers of ten off, so any etching, onset or end of growth there is unsure. Up to 400 °C the film is etched as MoO2Cl2 in only some functionals (375 to 400 °C in RPBE), so that may be their error.", "rev-vdW-DF2": 898.0, "optB88-vdW": 923.0}, {"member": "Si2H6", "note": "None up to 923 K in rev-vdW-DF2, r²SCAN+rVV10 and optB88-vdW. The cycles already deposit from 848 K in rev-vdW-DF2 (solid SiO2), 848 K in optB88-vdW (solid SiO2) and 723 K in RPBE (solid SiO2), and only the favouring of that solid keeps this from counting. How much of it would form wasn't calculated. MoO2Br or SiO leaves as fast as its vapour pressure in the model allows at 550 to 650 °C in rev-vdW-DF2; 500 and 550 to 650 °C in optB88-vdW; 425 to 550 °C in RPBE. That rate is an upper bound, and the pressure can be several powers of ten off, so any etching, onset or end of growth there is unsure.", "RPBE": 773.0}, {"member": "Si3H8", "note": "None up to 923 K in rev-vdW-DF2, r²SCAN+rVV10 and optB88-vdW. The cycles already deposit from 848 K in rev-vdW-DF2 (solid SiO2), 848 K in optB88-vdW (solid SiO2) and 723 K in RPBE (solid SiO2), and only the favouring of that solid keeps this from counting. How much of it would form wasn't calculated. MoO2Br or SiO leaves as fast as its vapour pressure in the model allows at 550 to 650 °C in rev-vdW-DF2; 500 and 550 to 650 °C in optB88-vdW; 425 to 550 °C in RPBE. That rate is an upper bound, and the pressure can be several powers of ten off, so any etching, onset or end of growth there is unsure.", "RPBE": 773.0}, {"member": "SiCl4 and then H2", "note": "None up to 923 K in rev-vdW-DF2, r²SCAN+rVV10, optB88-vdW and RPBE. The cycles already deposit from 573 K in r²SCAN+rVV10 (solid SiO2), and only the favouring of that solid keeps this from counting. How much of it would form wasn't calculated. MoO2Br or MoOBr2 or MoOBr3 or SiO leaves as fast as its vapour pressure in the model allows at 550 to 650 °C in rev-vdW-DF2; 375 °C in r²SCAN+rVV10; 75, 500 and 550 to 650 °C in optB88-vdW; 425 to 525 °C in RPBE. That rate is an upper bound, and the pressure can be several powers of ten off, so any etching, onset or end of growth there is unsure. Up to 400 °C the film is etched as MoO2Cl2 in only some functionals (350 to 400 °C in RPBE), so that may be their error."}, {"member": "SiH2I2", "note": "None up to 923 K in rev-vdW-DF2, r²SCAN+rVV10 and optB88-vdW. The cycles already deposit from 798 K in rev-vdW-DF2 (solid SiO2), 823 K in optB88-vdW (solid SiO2) and 548 K in RPBE (solid SiO2), and only the favouring of that solid keeps this from counting. How much of it would form wasn't calculated. MoO2Br or SiO leaves as fast as its vapour pressure in the model allows at 550 to 650 °C in rev-vdW-DF2; 500 and 550 to 650 °C in optB88-vdW; 425 to 550 °C in RPBE. That rate is an upper bound, and the pressure can be several powers of ten off, so any etching, onset or end of growth there is unsure.", "RPBE": 773.0}, {"member": "SiH3CH3", "note": "None up to 923 K in rev-vdW-DF2, r²SCAN+rVV10 and RPBE. The cycles already deposit from 748 K in rev-vdW-DF2 (solid SiO2), 873 K in optB88-vdW (solid SiO2) and 698 K in RPBE (solid SiO2), and only the favouring of that solid keeps this from counting. How much of it would form wasn't calculated. MoO2Br or SiO leaves as fast as its vapour pressure in the model allows at 550 to 600 °C in rev-vdW-DF2; 500 and 550 to 650 °C in optB88-vdW; 425 to 475 °C in RPBE. That rate is an upper bound, and the pressure can be several powers of ten off, so any etching, onset or end of growth there is unsure. At 625 °C in optB88-vdW the cycles don't settle, but swing, and their mean is given. Such swings need the model's uniform layer, and may not be real.", "optB88-vdW": 898.0}, {"member": "SiH3Cl", "note": "None up to 923 K in rev-vdW-DF2, r²SCAN+rVV10 and optB88-vdW. With shared crowding, 923 K. The cycles already deposit from 873 K in rev-vdW-DF2 (solid SiO2), 873 K in optB88-vdW (solid SiO2) and 723 K in RPBE (solid SiO2), and only the favouring of that solid keeps this from counting. How much of it would form wasn't calculated. MoO2Br or SiO leaves as fast as its vapour pressure in the model allows at 550 to 650 °C in rev-vdW-DF2; 500 and 550 to 650 °C in optB88-vdW; 425 to 550 °C in RPBE. That rate is an upper bound, and the pressure can be several powers of ten off, so any etching, onset or end of growth there is unsure.", "RPBE": 773.0}, {"member": "SiH3N(CH3)2", "note": "None up to 923 K in rev-vdW-DF2, r²SCAN+rVV10 and optB88-vdW. The cycles already deposit from 898 K in rev-vdW-DF2 (solid SiO2), 898 K in optB88-vdW (solid SiO2) and 723 K in RPBE (solid SiO2), and only the favouring of that solid keeps this from counting. How much of it would form wasn't calculated. MoO2Br or SiO leaves as fast as its vapour pressure in the model allows at 550 to 650 °C in rev-vdW-DF2; 500 and 550 to 650 °C in optB88-vdW; 425 to 550 °C in RPBE. That rate is an upper bound, and the pressure can be several powers of ten off, so any etching, onset or end of growth there is unsure.", "RPBE": 773.0}, {"member": "SiH4", "note": "None up to 923 K in rev-vdW-DF2, r²SCAN+rVV10 and optB88-vdW. The cycles already deposit from 873 K in rev-vdW-DF2 (solid SiO2), 873 K in optB88-vdW (solid SiO2) and 723 K in RPBE (solid SiO2), and only the favouring of that solid keeps this from counting. How much of it would form wasn't calculated. MoO2Br or SiO leaves as fast as its vapour pressure in the model allows at 550 to 650 °C in rev-vdW-DF2; 500 and 550 to 650 °C in optB88-vdW; 425 to 550 °C in RPBE. That rate is an upper bound, and the pressure can be several powers of ten off, so any etching, onset or end of growth there is unsure.", "RPBE": 773.0}, {"member": "SiH4 and then H2", "note": "None up to 923 K in r²SCAN+rVV10. The cycles already deposit from 548 K in rev-vdW-DF2 (solid SiO2), 573 K in r²SCAN+rVV10 (solid SiO2), 598 K in optB88-vdW (solid SiO2) and 498 K in RPBE (solid SiO2), and only the favouring of that solid keeps this from counting. How much of it would form wasn't calculated. MoO2Br or SiO leaves as fast as its vapour pressure in the model allows at 550 to 650 °C in rev-vdW-DF2; 500 to 550 °C in r²SCAN+rVV10; 500 to 650 °C in optB88-vdW; 425 to 550 °C in RPBE. That rate is an upper bound, and the pressure can be several powers of ten off, so any etching, onset or end of growth there is unsure. At 350 to 400 °C in rev-vdW-DF2; 400 °C in r²SCAN+rVV10 the cycles don't settle, but swing, and their mean is given. Such swings need the model's uniform layer, and may not be real.", "rev-vdW-DF2": 898.0, "optB88-vdW": 923.0, "RPBE": 773.0}, {"member": "SiHCl3 and then H2", "note": "None up to 923 K in RPBE. With shared crowding, 623 K. The cycles already deposit from 523 K in rev-vdW-DF2 (solid SiO2), 623 K in r²SCAN+rVV10 (solid SiO2), 523 K in optB88-vdW (solid SiO2) and 523 K in RPBE (solid SiO2), and only the favouring of that solid keeps this from counting. How much of it would form wasn't calculated. At 400 °C rev-vdW-DF2 favours solid SiO2 after MoO2Br2, by 0.84 eV an atom. The model keeps such atoms on top, for another dose to remove, so a real film may be less pure, or that solid. MoO2Br or MoOBr2 or MoOBr3 or SiO leaves as fast as its vapour pressure in the model allows at 550 to 650 °C in rev-vdW-DF2; 375 and 500 to 550 °C in r²SCAN+rVV10; 75, 500 to 525 and 575 to 650 °C in optB88-vdW; 425 to 525 °C in RPBE. That rate is an upper bound, and the pressure can be several powers of ten off, so any etching, onset or end of growth there is unsure. Up to 400 °C the film is etched as MoO2Cl2 in only some functionals (400 °C in RPBE), so that may be their error.", "rev-vdW-DF2": 673.0, "r²SCAN+rVV10": 823.0, "optB88-vdW": 673.0}], "agreement": {"all methods but RPBE": {"on_each_member's_sign": {"agree": 3, "disagree": 0}, "on_each_pair's_order": {"agree": 2, "disagree": 0, "too_close_to_tell": 1}}, "all methods": {"on_each_member's_sign": {"agree": 3, "disagree": 0}, "on_each_pair's_order": {"agree": 2, "disagree": 0, "too_close_to_tell": 1}}, "rev-vdW-DF2 against optB88-vdW": {"on_each_member's_sign": {"agree": 3, "disagree": 0}, "on_each_pair's_order": {"agree": 2, "disagree": 0, "too_close_to_tell": 1}, "mean_difference": -16.7, "mean_absolute_difference_as_percent_of_the_mean_size": 2.0, "mean_absolute_difference_in_changes_between_members_as_percent_of_their_mean_size": 10.0}}}, {"quantity": "the width of the film's window of self-limited growth up to 400 °C, in K (25 for each temperature in it)", "methods_and_checks": ["Our own mean-field simulations of thermal ALD on one face of the film, every 25 °C from 50 to 650 °C, with rate constants from plane-wave DFT: rev-vdW-DF2's structures and vibrations, and each functional's single points. Doses are 10 Pa of the precursor for 2 s and 100 Pa of each co-reactant for 10 s. optB88-vdW is close kin to rev-vdW-DF2, and RPBE has no dispersion, which can give a molecule a false barrier to landing. The model has only the film's own surface and buries free carbon only where a quantity says so, so it can miss the decomposition that ends a real window. It assumes that by-products never return, so that an uphill cycle can run, that a dose of Si or B limits itself, and that just one layer of a compound film can react in a cycle, and mixes freely. It also assumes that H and a co-reactant's own species don't crowd the precursor's, though in DFT's layers they do. Many windows rest on that, so a note gives rev-vdW-DF2's value with shared crowding where it differs. Each cycle has its own list of steps, whose choice can change a carbon-bearing precursor's growth hundreds of times, and decide whether there is any. A full layer can jam, since a step's products need their whole size in it, which can give a false lack of growth. Growth can be very sensitive to those sizes: making one residue 7% smaller cut one cycle's a hundredfold, and giving fragments that differ only in H their own sizes, in place of one, moved some onsets by over 200 K, in several functionals alike. Growth counts as the film's where it's near its composition, the precursor doesn't go on depositing with its residues, and no one foreign solid stays favoured, with over one atom a nm² of its foreign elements on the face, through all the doses (in unlimited growth, the precursor's) of the last cycle, or of most of the last ones where they swing. One usually is after some dose, so a real film may be impure. Growth doesn't count as self-limited where a longer dose of the precursor, or of a co-reactant with Al or Zn, was found to raise the deposit steeply, to several layers. All four functionals put every checked deposition from a halide, a carbonyl or RuO4 too far uphill, by about half of its enthalpy's mean size, so a lack of growth, or etching, may be false even where they agree. This model missed our pass mark against published processes (70% of each outcome right, and temperatures within 50 K, better than guessing their median and 75% in order). So did an earlier version, whose cases guided its changes. It ran at its own doses, on flat faces, and is fitted to no case, but wasn't built blind to any. Growth counted, self-limited or not, at any temperature that the paper tried, unless one foreign solid stayed favoured. The figures are rev-vdW-DF2's. Its new cases are too few for a pass. Of 6 processes that grew the metal, it grew it in 3, but all of those are just old cases with one more dose. In 6 that grew an oxide or a nitride, it grew no metal, but nothing else either. For 7 precursors, its temperatures of decomposition were a mean 219 K from the published ones (42% of the absolute temperature; +162 K with its sign), or 120 K (23%; +40 K) if their carbon can become graphite, against 85 K for guessing their median. Many of the published ones are only upper bounds, and one is disputed. On the old cases, which are no test of the changes, it grew the metal in 19 of the 24 that did (RPBE in 4, and rev-vdW-DF2 in 2 if every adsorbate crowds every other), and wrongly in 3 of the 11 that didn't. It was off by 78 K (16%; +58 K) in 18 lowest reported temperatures of growth, against 47 K for guessing, and by 267 K (50%; +255 K) in 8 of decomposition, or 126 K (24%; +37 K) with graphite, against 86 K. Temperatures outside 50 to 650 °C count as those ends, and without graphite 9 of the 15 precursors didn't decompose below 650 °C. Most of the processes that grew the metal burn the ligands of Ru, Rh or Ir, and none confirms the model's growth from a chloride, or of a silicide or an aluminide. The model also missed our pass mark on published processes for Co, Cu, Ni, Pt, W and four nitrides, with no silicide or aluminide among them. They were listed beforehand, but the model was then changed after runs on closely related cycles, and a few weren't calculated. In rev-vdW-DF2 it grew the metal in 13 of 15 that did (7 if every adsorbate crowds every other, and 4 in RPBE), though two of those were only a Cu precursor's own decomposition. The count stayed at 13 until more of nitrogen's steps were added, which made it 14, but that came after these results had been seen, so the gain is no test. It grew the metal in just 2 of 12 more that had been set aside as poorer tests. It grew a conducting nitride in 2 of 10 that did, and only from 450 °C. Of 28 that gave an oxide, another nitride or nothing, it wrongly grew the conductor in 11 (4 with that crowding), and nothing in 14. With O₂ or O₃ as the only co-reactant, all 12 processes of Co, Cu, Ni and W really gave oxides, but it gave the metal in 7. It was off by a mean 122 K (23% of the absolute temperature; +89 K with its sign) in 11 lowest reported temperatures of growth, most of all on the nitrides, against 79 K for guessing their median. In 11 temperatures of decomposition, many only bounds and none on Cu or Ni, it was off by 264 K (51%; +264 K), or 135 K (26%; +84 K) with graphite, against 66 K. Those figures count as 650 °C the 2 that didn't grow below that, and the 7 that didn't decompose (1 with graphite)."], "members": [{"member": "Si2Cl6 and then H2", "note": "MoO2Br or MoOBr2 or MoOBr3 or SiO leaves as fast as its vapour pressure in the model allows at 550 to 650 °C in rev-vdW-DF2; 375 and 500 to 550 °C in r²SCAN+rVV10; 75 and 500 to 650 °C in optB88-vdW; 425 to 525 °C in RPBE. That rate is an upper bound, and the pressure can be several powers of ten off, so any etching, onset or end of growth there is unsure. Up to 400 °C the film is etched as MoO2Cl2 in only some functionals (375 to 400 °C in RPBE), so that may be their error.", "rev-vdW-DF2": 0.0, "r²SCAN+rVV10": 0.0, "optB88-vdW": 0.0, "RPBE": 0.0}, {"member": "Si2H6", "note": "MoO2Br or SiO leaves as fast as its vapour pressure in the model allows at 550 to 650 °C in rev-vdW-DF2; 500 and 550 to 650 °C in optB88-vdW; 425 to 550 °C in RPBE. That rate is an upper bound, and the pressure can be several powers of ten off, so any etching, onset or end of growth there is unsure.", "rev-vdW-DF2": 0.0, "r²SCAN+rVV10": 0.0, "optB88-vdW": 0.0, "RPBE": 0.0}, {"member": "Si3H8", "note": "MoO2Br or SiO leaves as fast as its vapour pressure in the model allows at 550 to 650 °C in rev-vdW-DF2; 500 and 550 to 650 °C in optB88-vdW; 425 to 550 °C in RPBE. That rate is an upper bound, and the pressure can be several powers of ten off, so any etching, onset or end of growth there is unsure.", "rev-vdW-DF2": 0.0, "r²SCAN+rVV10": 0.0, "optB88-vdW": 0.0, "RPBE": 0.0}, {"member": "SiCl4 and then H2", "note": "MoO2Br or MoOBr2 or MoOBr3 or SiO leaves as fast as its vapour pressure in the model allows at 550 to 650 °C in rev-vdW-DF2; 375 °C in r²SCAN+rVV10; 75, 500 and 550 to 650 °C in optB88-vdW; 425 to 525 °C in RPBE. That rate is an upper bound, and the pressure can be several powers of ten off, so any etching, onset or end of growth there is unsure. Up to 400 °C the film is etched as MoO2Cl2 in only some functionals (350 to 400 °C in RPBE), so that may be their error.", "rev-vdW-DF2": 0.0, "r²SCAN+rVV10": 0.0, "optB88-vdW": 0.0, "RPBE": 0.0}, {"member": "SiH2I2", "note": "MoO2Br or SiO leaves as fast as its vapour pressure in the model allows at 550 to 650 °C in rev-vdW-DF2; 500 and 550 to 650 °C in optB88-vdW; 425 to 550 °C in RPBE. That rate is an upper bound, and the pressure can be several powers of ten off, so any etching, onset or end of growth there is unsure.", "rev-vdW-DF2": 0.0, "r²SCAN+rVV10": 0.0, "optB88-vdW": 0.0, "RPBE": 0.0}, {"member": "SiH3CH3", "note": "MoO2Br or SiO leaves as fast as its vapour pressure in the model allows at 550 to 600 °C in rev-vdW-DF2; 500 and 550 to 650 °C in optB88-vdW; 425 to 475 °C in RPBE. That rate is an upper bound, and the pressure can be several powers of ten off, so any etching, onset or end of growth there is unsure. At 625 °C in optB88-vdW the cycles don't settle, but swing, and their mean is given. Such swings need the model's uniform layer, and may not be real.", "rev-vdW-DF2": 0.0, "r²SCAN+rVV10": 0.0, "optB88-vdW": 0.0, "RPBE": 0.0}, {"member": "SiH3Cl", "note": "MoO2Br or SiO leaves as fast as its vapour pressure in the model allows at 550 to 650 °C in rev-vdW-DF2; 500 and 550 to 650 °C in optB88-vdW; 425 to 550 °C in RPBE. That rate is an upper bound, and the pressure can be several powers of ten off, so any etching, onset or end of growth there is unsure.", "rev-vdW-DF2": 0.0, "r²SCAN+rVV10": 0.0, "optB88-vdW": 0.0, "RPBE": 0.0}, {"member": "SiH3N(CH3)2", "note": "MoO2Br or SiO leaves as fast as its vapour pressure in the model allows at 550 to 650 °C in rev-vdW-DF2; 500 and 550 to 650 °C in optB88-vdW; 425 to 550 °C in RPBE. That rate is an upper bound, and the pressure can be several powers of ten off, so any etching, onset or end of growth there is unsure.", "rev-vdW-DF2": 0.0, "r²SCAN+rVV10": 0.0, "optB88-vdW": 0.0, "RPBE": 0.0}, {"member": "SiH4", "note": "MoO2Br or SiO leaves as fast as its vapour pressure in the model allows at 550 to 650 °C in rev-vdW-DF2; 500 and 550 to 650 °C in optB88-vdW; 425 to 550 °C in RPBE. That rate is an upper bound, and the pressure can be several powers of ten off, so any etching, onset or end of growth there is unsure.", "rev-vdW-DF2": 0.0, "r²SCAN+rVV10": 0.0, "optB88-vdW": 0.0, "RPBE": 0.0}, {"member": "SiH4 and then H2", "note": "MoO2Br or SiO leaves as fast as its vapour pressure in the model allows at 550 to 650 °C in rev-vdW-DF2; 500 to 550 °C in r²SCAN+rVV10; 500 to 650 °C in optB88-vdW; 425 to 550 °C in RPBE. That rate is an upper bound, and the pressure can be several powers of ten off, so any etching, onset or end of growth there is unsure. At 350 to 400 °C in rev-vdW-DF2; 400 °C in r²SCAN+rVV10 the cycles don't settle, but swing, and their mean is given. Such swings need the model's uniform layer, and may not be real.", "rev-vdW-DF2": 0.0, "r²SCAN+rVV10": 0.0, "optB88-vdW": 0.0, "RPBE": 0.0}, {"member": "SiHCl3 and then H2", "note": "With shared crowding, 75 K. At 400 °C rev-vdW-DF2 favours solid SiO2 after MoO2Br2, by 0.84 eV an atom. The model keeps such atoms on top, for another dose to remove, so a real film may be less pure, or that solid. MoO2Br or MoOBr2 or MoOBr3 or SiO leaves as fast as its vapour pressure in the model allows at 550 to 650 °C in rev-vdW-DF2; 375 and 500 to 550 °C in r²SCAN+rVV10; 75, 500 to 525 and 575 to 650 °C in optB88-vdW; 425 to 525 °C in RPBE. That rate is an upper bound, and the pressure can be several powers of ten off, so any etching, onset or end of growth there is unsure. Up to 400 °C the film is etched as MoO2Cl2 in only some functionals (400 °C in RPBE), so that may be their error.", "r²SCAN+rVV10": 0.0, "RPBE": 0.0}]}]}